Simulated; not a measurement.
{"material": "Fm-3m Ni(110) on F-43m AlSb(110)", "family": "metals on semiconductors and insulators", "design": {"substrate": "AlSb", "film": "Ni", "fit": 1}, "method": "One abrupt interface between two stoichiometric slabs in vacuum, at 0 K, with the film strained to the substrate. Indices are on the axes of each space group's standard setting. Each crystal was relaxed beforehand in r²SCAN+rVV10 in VASP. The learned potential PET-MAD ranked its faces and endings, and with D3 chose the arrangement, and but for magnetic metals and some other magnets set the film's thinning and inner displacements and each slab's far face, which DFT holds as they are. r²SCAN+rVV10 in our DFT code (PAW, 480 eV, dipole correction) relaxed up to 6 Å on each side of the interface, and the same atoms of each slab alone, for up to three pairs of endings. The values are those of the pair with the highest work of separation less the cost of its two cuts, which is the potential's less what the bare slabs gain in DFT. Band edges are those of the unstrained bulk crystals in HSE06, plus any spin–orbit shift from r²SCAN in VASP, lined up by the atoms' potentials in each slab's middle, and followed to the interface along any field there.", "check_against_measurements": {"summary": "The barriers were compared with published measurements on 249 pairs, whatever face was measured and with a pair's two barriers related by its measured gap, and were 0.45 eV off for electrons and 0.53 for holes (root mean square), with the largest misses on wide gaps. Their differences between two substrates under one metal beat predicting none, though for electrons only narrowly without the gaps of over 5 eV, but those between two metals on one substrate didn't: they were 0.44 eV off against 0.38, though 70% of those measured at 0.2 eV or more had the right sign. The works were compared with those of 62 pairs, mostly from liquid drops on ceramics or glass and then raised by 28% (the median by which the solid metals' calculated surface energies exceed their liquids' measured surface tensions), and were 0.76 J/m² too high on average, most of all on nitrides, SiC and diamond, and their differences were worse than predicting none (1.04 against 0.54 J/m²). The dipole is unchecked. Where two metals' barriers were calculated to differ by 0.65 eV or more, the measured difference was typically a third of that, so a ranking of metals is the calculation's, and may not hold in real contacts. The 25 electron barriers that were calculated at 0.6 eV or less, with 1.5 eV or more for holes, were 0.5 eV too low on average. About a fifth of the library was added after this comparison: most of its magnets, ordered alloys and semimetals, every crystal of over 24 atoms, and those with Pr, Nd or a noble gas. Eleven electron barriers with those metals, seven of them Cr's, were then 0.77 eV off, or 0.43 without Cr on BN, which was 2.2 eV too low. Three more were stopped unfinished.", "properties": {"electron barrier": {"bar": "missed, with an error in a change of substrate of 0.63 eV, against a bar of 0.40 and 1.31 for predicting no change", "least_change_taken_as_resolved": "0.65 eV"}, "hole barrier": {"bar": "missed, with an error in a change of substrate of 0.80 eV, against a bar of 0.40 and 1.71 for predicting no change", "least_change_taken_as_resolved": "0.8 eV"}}, "failed": {"a barrier's change between two metals on one substrate": "an error of 0.44 eV, against a bar of 0.40 and 0.38 for predicting no change", "work of separation": "an error in a change of 1.04 J/m², against a bar of 0.45 and 0.54 for predicting no change"}}, "known_limit": "Against measurements of liquid metals on crystals with a gap, this method's works of separation did worse than predicting no change. They are those of ideal, clean faces, and can be many times the measured ones, above all on diamond, SiC and nitrides. Our DFT code often warns that a k-mesh, which is shifted off Γ, lacks the crystal's symmetry. For 107 bulk crystals with that warning, the HSE06 gaps were within 0.1 eV of VASP's. Its effect on the slabs is untested.", "warnings": ["Nothing tests how far the two crystals would react in time, or whether this interface could be grown. Other faces, endings or oxygen contents can give very different values."], "substrate": {"formula": "AlSb", "space_group": "F-43m", "lattice_lengths_A": [6.165, 6.165, 6.165], "face": "(110)", "cells_in_the_ending": 1, "outer_planes_before_relaxing": "AlSb, AlSb at 2.2 Å", "on_the_relaxed_bare_face": "each element's outermost atom lies at a depth of 0.0 Å for Sb and 0.8 Å for Al", "hse06_gap_eV": 1.55, "r2scan_rvv10_gap_without_spin_orbit_coupling_eV": 1.45, "spin_orbit_coupling_included": true, "bare_ionisation_energy_eV": 5.07, "bare_electron_affinity_eV": 3.51}, "film": {"formula": "Ni", "space_group": "Fm-3m", "lattice_lengths_A": [3.469, 3.469, 3.469], "face": "(110)", "cells_in_the_ending": 1, "outer_planes_before_relaxing": "Ni, Ni at 1.2 Å, Ni at 2.5 Å", "note": "The lattice lengths are the unstrained crystal's, and the bare levels the strained film's.", "bare_work_function_eV": 4.34}, "fit": "3 cells of Ni(110) on 1 of AlSb(110), with [1-1-2] along [1-10], in 26.9 Å² and 52 atoms; the film is strained by +2.6% and +2.6% in the plane and −2.9% along its normal", "values": {"electron_barrier_eV": 1.0, "hole_barrier_eV": 0.55, "work_of_separation_J_per_m2": 3.06, "shortest_distance_across_A": 2.41, "interface_dipole_eV": -0.17}, "standard_errors": {}, "definitions": {"electron_barrier_eV": "The substrate's conduction edge less the Fermi level.", "hole_barrier_eV": "The Fermi level less the substrate's valence edge.", "work_of_separation_J_per_m2": "The energy to part the interface into two relaxed slabs, with the film still strained.", "shortest_distance_across_A": "The shortest distance between an atom of the substrate and one of the film.", "interface_dipole_eV": "How far joining raises the film's levels against the substrate's, from where a common vacuum level puts them."}, "search": ["the learned potential PET-MAD, with D3's dispersion, relaxed 32 placings, and has a work of separation of 3.59 J/m² for this one", "AlSb ends, before relaxing and in one cell of its face, in AlSb, AlSb at 2.2 Å", "in the search, ferromagnetic Ni kept its bulk's structure throughout"], "other_endings": [], "bonding": "shortest distance across 2.41 Å (Ni–Al, the film's atom first); contacts within 1.17 times their covalent radii and 0.7 Å of both atoms' shortest: Ni–Al 18.6 per nm² at 2.41–2.53 Å, Ni–Sb 18.6 per nm² at 2.53–2.63 Å", "structure": {"cell_A": [[4.359, 0.0, 0.0], [0.0, 6.165, 0.0], [0.0, 0.0, 48.0]], "symbols": "Al Sb Al Sb Al Sb Al Sb Al Sb Al Sb Al Sb Al Sb Al Sb Al Sb Al Sb Ni Ni Ni Ni Ni Ni Ni Ni Ni Ni Ni Ni Ni Ni Ni Ni Ni Ni Ni Ni Ni Ni Ni Ni Ni Ni Ni Ni Ni Ni", "substrate_atoms": 22, "positions_from_the_learned_potential_A": [[4.35, 0.49, 7.7], [2.18, 1.73, 6.89], [2.18, 3.06, 9.22], [0.0, 4.61, 9.36], [4.36, 0.02, 11.52], [2.18, 1.57, 11.47], [2.18, 3.08, 13.68], [0.0, 4.62, 13.68], [0.0, 0.0, 15.86], [2.18, 1.54, 15.86], [2.18, 3.08, 18.03], [0.0, 4.62, 18.03], [0.0, 0.0, 20.21], [2.18, 1.54, 20.21], [2.18, 3.08, 22.39], [0.0, 4.62, 22.39], [4.35, 6.16, 24.56], [2.18, 1.52, 24.55], [2.15, 3.13, 26.65], [4.34, 4.65, 26.75], [0.34, 5.6, 29.22], [1.99, 1.77, 28.99], [1.89, 1.64, 41.11], [4.07, 1.64, 39.92], [1.89, 1.64, 38.72], [2.62, 5.75, 37.53], [1.89, 1.64, 36.34], [4.07, 1.64, 35.15], [1.89, 1.64, 33.96], [4.07, 1.64, 32.77], [1.89, 1.64, 31.58], [4.07, 1.64, 30.39], [3.35, 3.7, 41.11], [1.17, 3.7, 39.92], [3.35, 3.7, 38.72], [4.07, 1.64, 37.53], [3.35, 3.7, 36.34], [1.17, 3.7, 35.15], [3.35, 3.7, 33.96], [1.17, 3.7, 32.77], [3.35, 3.7, 31.58], [1.17, 3.7, 30.39], [0.44, 5.75, 41.11], [2.62, 5.75, 39.92], [0.44, 5.75, 38.72], [1.17, 3.7, 37.53], [0.44, 5.75, 36.34], [2.62, 5.75, 35.15], [0.44, 5.75, 33.96], [2.62, 5.75, 32.77], [0.44, 5.75, 31.58], [2.62, 5.75, 30.39]], "relaxed_positions_A": [[4.35, 0.49, 7.7], [2.18, 1.73, 6.89], [2.18, 3.06, 9.22], [0.0, 4.61, 9.36], [4.36, 0.02, 11.52], [2.18, 1.57, 11.47], [2.18, 3.08, 13.68], [0.0, 4.62, 13.68], [0.0, 0.0, 15.86], [2.18, 1.54, 15.86], [2.18, 3.08, 18.03], [0.0, 4.62, 18.03], [0.0, 0.0, 20.21], [2.18, 1.54, 20.21], [2.18, 3.08, 22.39], [0.0, 4.62, 22.39], [4.36, 6.17, 24.56], [2.18, 1.52, 24.55], [2.16, 3.11, 26.66], [4.34, 4.63, 26.73], [0.3, 5.59, 29.2], [1.99, 1.76, 28.99], [1.89, 1.64, 41.16], [4.07, 1.64, 39.97], [1.89, 1.64, 38.78], [2.62, 5.75, 37.59], [1.89, 1.64, 36.4], [4.07, 1.64, 35.18], [1.9, 1.64, 33.99], [4.09, 1.65, 32.77], [1.92, 1.66, 31.62], [4.13, 1.61, 30.33], [3.35, 3.7, 41.16], [1.17, 3.7, 39.97], [3.35, 3.7, 38.78], [4.07, 1.64, 37.59], [3.35, 3.7, 36.4], [1.17, 3.7, 35.19], [3.35, 3.7, 33.96], [1.17, 3.7, 32.8], [3.36, 3.72, 31.5], [1.2, 3.71, 30.43], [0.44, 5.75, 41.16], [2.62, 5.75, 39.97], [0.44, 5.75, 38.78], [1.17, 3.7, 37.59], [0.44, 5.75, 36.4], [2.62, 5.75, 35.19], [0.43, 5.76, 33.99], [2.6, 5.75, 32.78], [0.41, 5.73, 31.61], [2.55, 5.78, 30.36]], "largest_force_eV_per_A": 0.029}, "run_times": ["structure search with the learned potential PET-MAD and D3 (52 atoms): 88 s on 16 vCPUs (AMD EPYC).", "r²SCAN+rVV10 potentials and edges of a bulk crystal in our DFT code (2 atoms): 8 s on 16 vCPUs (AMD EPYC).", "HSE06 band edges of a bulk crystal in our DFT code (2 atoms): 15 s on 16 vCPUs (AMD EPYC).", "r²SCAN+rVV10 relaxation of a slab in our DFT code, 3 runs (22 to 52 atoms): 31 to 584 s each on 16 vCPUs (Intel Xeon).", "r²SCAN+rVV10 single point of a slab in our DFT code, 3 runs (22 to 52 atoms): 30 to 522 s each on 16 vCPUs (AMD EPYC)."]}